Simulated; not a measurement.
{"formula": "AgPdO3", "space_group": "Cmmm", "property": "a calculation that gave no result", "of": {"calculation": "the spins' linear response", "settings": {"transition": "Curie", "functional": "r2SCAN"}}, "method": {"name": "the spins' linear response, for the crystal as relaxed in r²SCAN", "program": "dft"}, "notes": ["The remaining notes are on the crystal's structure and ground state.", "Without a U, r²SCAN can turn an insulating oxide or halide with moments into a metal.", "r²SCAN can give a metal moments that are too large, or that the real one lacks, and can choose the wrong order."], "caution": "The crystal's structure or ground state is in some doubt; see the notes after the results.", "structure": {"cell": {"a": 7.269, "b": 10.447, "c": 3.099}, "sites": [["Ag", "2a", 0, 0, 0], ["Ag", "2b", 0.5, 0, 0], ["Pd", "4f", 0.25, 0.25, 0.5], ["O", "4j", 0, 0.165, 0.5], ["O", "8p", 0.2051, 0.3682, 0]], "relaxed_in": "r²SCAN", "starting_structure": "a guess, made by putting other elements into another crystal's structure, and relaxing or resizing it with learned potentials"}, "ground_state": {"method": "r²SCAN", "program": "dft", "energy_above_hull_meV_per_atom": 12, "magnetic_order": "ferromagnetic", "kind_of_order_is_decided_in_this_method": false}, "notes_on_the_results": {"notes": ["The calculation in r²SCAN gave no ordering temperature. In this calculation the moments die, so there is nothing to couple.", "The remaining notes are on the crystal's structure and ground state.", "The magnetic order is undecided, since the lowest states are too close to rank with confidence."]}, "run_times": {"this_calculation": ["r²SCAN single point (10 atoms, 120 k-points, spin-polarised, light settings): 11 s on 4 vCPUs (AMD EPYC)."]}}